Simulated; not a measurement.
{"material": "P6₃/mmc Hf(10-10) on P-3m1 SrZn₂P₂(10-11)", "family": "metals on semiconductors and insulators", "design": {"substrate": "SrZn2P2", "film": "Hf", "fit": 1}, "method": "One abrupt interface between two stoichiometric slabs in vacuum, at 0 K, with the film strained to the substrate. Each crystal was relaxed beforehand in r²SCAN+rVV10 in VASP. The learned potential PET-MAD ranked its faces and endings, and with D3 chose the arrangement, and but for a ferromagnet set the film's thinning and inner displacements and each slab's far face, which DFT holds as they are. r²SCAN+rVV10 in our DFT code (PAW, 480 eV, dipole correction) relaxed up to 6 Å on each side of the interface, and the same atoms of each slab alone, for up to three pairs of endings. The values are those of the pair with the highest work of separation less what its two cuts cost in the potential. Band edges are those of the unstrained bulk crystals in HSE06, plus any spin–orbit shift from r²SCAN in VASP, lined up by the atoms' potentials in each slab's middle, and followed to the interface along any field there.", "check_against_measurements": {"summary": "The barriers were compared with published measurements on 249 pairs, whatever face was measured and with a pair's two barriers related by its measured gap, and were 0.45 eV off for electrons and 0.53 for holes (root mean square), with the largest misses on wide gaps. Their differences between two substrates under one metal beat predicting none, though for electrons only narrowly without the gaps of over 5 eV, but those between two metals on one substrate didn't: they were 0.44 eV off against 0.38, though 70% of those measured at 0.2 eV or more had the right sign. The works were compared with those of 62 pairs, mostly from liquid drops on ceramics or glass and then raised by 28% (the median by which the solid metals' calculated surface energies exceed their liquids' measured surface tensions), and were 0.76 J/m² too high on average, most of all on nitrides, SiC and diamond, and their differences were worse than predicting none (1.04 against 0.54 J/m²). The dipole is unchecked. Where two metals' barriers were calculated to differ by 0.65 eV or more, the measured difference was typically a third of that, so a ranking of metals is the calculation's, and may not hold in real contacts. The 25 electron barriers that were calculated at 0.6 eV or less, with 1.5 eV or more for holes, were 0.5 eV too low on average. About a fifth of the library was added after this comparison: most of its magnets, ordered alloys and semimetals, every crystal of over 24 atoms, and those with Pr, Nd or a noble gas. Eleven electron barriers with those metals, seven of them Cr's, were then 0.77 eV off, or 0.43 without Cr on BN, which was 2.2 eV too low. Three more were stopped unfinished.", "properties": {"electron barrier": {"bar": "missed, with an error in a change of substrate of 0.63 eV, against a bar of 0.40 and 1.31 for predicting no change", "least_change_taken_as_resolved": "0.65 eV"}, "hole barrier": {"bar": "missed, with an error in a change of substrate of 0.80 eV, against a bar of 0.40 and 1.71 for predicting no change", "least_change_taken_as_resolved": "0.8 eV"}}, "failed": {"a barrier's change between two metals on one substrate": "an error of 0.44 eV, against a bar of 0.40 and 0.38 for predicting no change", "work of separation": "an error in a change of 1.04 J/m², against a bar of 0.45 and 0.54 for predicting no change"}}, "known_limit": "Against measurements of liquid metals on crystals with a gap, this method's works of separation did worse than predicting no change. They are those of ideal, clean faces, and can be many times the measured ones, above all on diamond, SiC and nitrides.", "warnings": ["Nothing tests whether the two crystals would react, or whether this interface could be grown. Other faces, endings or oxygen contents can give very different values."], "caution": "Some of these results are doubtful; see the notes after them.", "substrate": {"formula": "SrZn2P2", "space_group": "P-3m1", "lattice_lengths_A": [4.068, 4.068, 7.079], "face": "(10-11)", "cells_in_the_ending": 1, "outer_planes_before_relaxing": "Zn, SrP at 0.8 Å, P at 1.1 Å, Zn at 1.9 Å", "hse06_gap_eV": 1.45, "spin_orbit_coupling_included": true, "bare_ionisation_energy_eV": 3.99, "bare_electron_affinity_eV": 2.54}, "film": {"formula": "Hf", "space_group": "P6_3/mmc", "lattice_lengths_A": [3.183, 3.183, 5.022], "face": "(10-10)", "cells_in_the_ending": 1, "outer_planes_before_relaxing": "Hf, Hf at 0.9 Å, Hf at 2.8 Å", "bare_work_function_eV": 4.01}, "fit": "4 cells of Hf(10-10) on 2 of SrZn₂P₂(10-11), with [2-423] along [1-210], in 64.3 Å² and 110 atoms; the film is strained by +1.2% and −0.6% in the plane and −0.2% along its normal", "values": {"electron_barrier_eV": 0.26, "hole_barrier_eV": 1.18, "work_of_separation_J_per_m2": 2.03, "shortest_distance_across_A": 2.71, "interface_dipole_eV": 1.21}, "standard_errors": {}, "definitions": {"electron_barrier_eV": "The substrate's conduction edge less the Fermi level.", "hole_barrier_eV": "The Fermi level less the substrate's valence edge.", "work_of_separation_J_per_m2": "The energy to part the interface into two relaxed slabs, with the film still strained.", "shortest_distance_across_A": "The shortest distance between an atom of the substrate and one of the film.", "interface_dipole_eV": "How far joining raises the film's levels against the substrate's, from where a common vacuum level puts them."}, "search": ["the learned potential PET-MAD, with D3's dispersion, relaxed 32 placings, and has a work of separation of 2.16 J/m² for this one", "SrZn₂P₂ ends, before relaxing and in one cell of its face, in Zn, SrP at 0.8 Å, P at 1.1 Å, Zn at 1.9 Å", "Hf ends, before relaxing and in one cell of its face, in Hf, Hf at 0.9 Å, Hf at 2.8 Å"], "other_endings": [], "bonding": "shortest distance across 2.71 Å (Hf–Zn, the film's atom first); contacts within 1.17 times their covalent radii and 0.7 Å of both atoms' shortest: Hf–Zn 14.0 per nm² at 2.71–2.93 Å, Hf–P 14.0 per nm² at 2.74–2.96 Å, Hf–Sr 4.7 per nm² at 3.28–3.42 Å", "structure": {"cell_A": [[-8.136, 0.0, 0.0], [-2.034, -7.907, 0.0], [0.0, 0.0, 48.0]], "symbols": "Zn P Sr P Zn Zn P Sr P Zn Zn P Sr P Zn Zn P Sr P Zn Zn P Sr P Zn Zn P Sr P Zn Zn P Sr P Zn Zn P Sr P Zn Zn P Sr P Zn Zn P Sr P Zn Zn P Sr P Zn Zn P Sr P Zn Zn P Sr P Zn Zn P Sr P Zn Hf Hf Hf Hf Hf Hf Hf Hf Hf Hf Hf Hf Hf Hf Hf Hf Hf Hf Hf Hf Hf Hf Hf Hf Hf Hf Hf Hf Hf Hf Hf Hf Hf Hf Hf Hf Hf Hf Hf Hf", "substrate_atoms": 70, "positions_from_the_learned_potential_A": [[-6.1, -4.95, 7.27], [-4.07, -3.78, 7.45], [-6.11, -1.54, 7.6], [-6.11, -7.21, 7.81], [-4.07, -6.17, 8.7], [-4.07, -3.37, 9.88], [-6.1, -2.22, 10.6], [-6.11, -7.87, 10.82], [-4.07, -5.6, 11.03], [-6.1, -4.46, 11.74], [-6.1, -1.76, 13.02], [-4.07, -0.64, 13.78], [-4.07, -6.28, 13.96], [-6.1, -4.01, 14.14], [-4.07, -2.89, 14.9], [-4.07, -0.19, 16.18], [-4.07, -6.98, 16.93], [-6.1, -4.71, 17.11], [-4.07, -2.44, 17.3], [-6.1, -1.32, 18.05], [-4.07, -6.53, 19.33], [-6.1, -5.41, 20.09], [-4.07, -3.14, 20.27], [-6.1, -0.87, 20.45], [-6.1, -7.66, 21.2], [-6.06, -5.01, 22.47], [-4.06, -3.84, 23.31], [-6.09, -1.6, 23.5], [-6.05, -7.22, 23.6], [-4.06, -6.05, 24.43], [-4.09, -3.39, 25.67], [-5.85, -2.19, 26.85], [-5.98, -7.83, 26.6], [-4.2, -5.46, 26.93], [-7.95, -3.06, 27.61], [-2.04, -4.95, 7.27], [-8.14, -3.78, 7.45], [-2.04, -1.54, 7.6], [-2.04, -7.21, 7.81], [-8.14, -6.17, 8.7], [-8.14, -3.37, 9.88], [-2.04, -2.22, 10.6], [-2.04, -7.87, 10.82], [-8.14, -5.6, 11.03], [-2.03, -4.46, 11.74], [-2.03, -1.76, 13.02], [-8.14, -0.64, 13.78], [-8.14, -6.28, 13.96], [-2.03, -4.01, 14.14], [-8.14, -2.89, 14.9], [-8.14, -0.19, 16.18], [-8.14, -6.98, 16.93], [-2.03, -4.71, 17.11], [-8.14, -2.44, 17.3], [-2.03, -1.32, 18.05], [-8.14, -6.53, 19.33], [-2.03, -5.41, 20.09], [-8.14, -3.14, 20.27], [-2.03, -0.87, 20.45], [-2.03, -7.66, 21.2], [-2.05, -4.97, 22.44], [-8.13, -3.87, 23.15], [-2.03, -1.55, 23.4], [-2.03, -7.17, 23.56], [-8.07, -6.18, 24.28], [-8.61, -3.69, 25.35], [-1.98, -2.21, 26.55], [-10.1, -7.9, 26.33], [-8.03, -5.64, 26.71], [-1.97, -4.94, 27.58], [-6.51, -2.06, 40.73], [-6.25, -5.02, 39.86], [-7.78, -3.04, 38.07], [-7.52, -6.01, 37.15], [-6.5, -2.06, 35.31], [-6.25, -5.02, 34.41], [-7.77, -3.01, 32.57], [-7.46, -5.96, 31.7], [-6.47, -2.0, 29.64], [-6.24, -5.02, 28.71], [-3.97, -0.08, 40.73], [-3.71, -3.05, 39.86], [-5.23, -1.07, 38.07], [-4.98, -4.03, 37.15], [-3.96, -0.08, 35.31], [-3.7, -3.04, 34.41], [-5.27, -1.06, 32.57], [-4.96, -4.03, 31.42], [-3.96, -0.07, 30.01], [-3.76, -3.03, 28.6], [-3.46, -6.01, 40.73], [-1.17, -1.07, 39.86], [-4.73, -7.0, 38.07], [-2.44, -2.05, 37.15], [-3.45, -6.01, 35.31], [-1.16, -1.07, 34.41], [-4.69, -7.0, 32.57], [-2.5, -2.1, 31.7], [-3.47, -6.08, 29.61], [-1.33, -1.2, 29.05], [-9.05, -4.03, 40.73], [-8.8, -7.0, 39.86], [-2.18, -5.02, 38.07], [-8.03, -0.08, 37.15], [-9.05, -4.03, 35.31], [-8.79, -7.0, 34.41], [-2.18, -5.05, 32.59], [-8.04, -0.08, 31.59], [-9.07, -4.03, 30.02], [-8.65, -6.88, 29.08]], "relaxed_positions_A": [[-6.1, -4.95, 7.27], [-4.07, -3.78, 7.45], [-6.11, -1.54, 7.6], [-6.11, -7.21, 7.81], [-4.07, -6.17, 8.7], [-4.07, -3.37, 9.88], [-6.1, -2.22, 10.6], [-6.11, -7.87, 10.82], [-4.07, -5.6, 11.03], [-6.1, -4.46, 11.74], [-6.1, -1.76, 13.02], [-4.07, -0.64, 13.78], [-4.07, -6.28, 13.96], [-6.1, -4.01, 14.14], [-4.07, -2.89, 14.9], [-4.07, -0.19, 16.18], [-4.07, -6.98, 16.93], [-6.1, -4.71, 17.11], [-4.07, -2.44, 17.3], [-6.1, -1.32, 18.05], [-4.07, -6.53, 19.33], [-6.1, -5.41, 20.09], [-4.07, -3.14, 20.27], [-6.1, -0.87, 20.45], [-6.1, -7.66, 21.2], [-6.07, -4.98, 22.49], [-4.08, -3.8, 23.33], [-6.1, -1.56, 23.55], [-6.05, -7.2, 23.6], [-4.07, -5.99, 24.46], [-4.14, -3.31, 25.74], [-5.9, -1.99, 26.95], [-5.94, -7.78, 26.63], [-4.22, -5.37, 26.97], [-7.92, -3.06, 27.63], [-2.04, -4.95, 7.27], [-8.14, -3.78, 7.45], [-2.04, -1.54, 7.6], [-2.04, -7.21, 7.81], [-8.14, -6.17, 8.7], [-8.14, -3.37, 9.88], [-2.04, -2.22, 10.6], [-2.04, -7.87, 10.82], [-8.14, -5.6, 11.03], [-2.03, -4.46, 11.74], [-2.03, -1.76, 13.02], [-8.14, -0.64, 13.78], [-8.14, -6.28, 13.96], [-2.03, -4.01, 14.14], [-8.14, -2.89, 14.9], [-8.14, -0.19, 16.18], [-8.14, -6.98, 16.93], [-2.03, -4.71, 17.11], [-8.14, -2.44, 17.3], [-2.03, -1.32, 18.05], [-8.14, -6.53, 19.33], [-2.03, -5.41, 20.09], [-8.14, -3.14, 20.27], [-2.03, -0.87, 20.45], [-2.03, -7.66, 21.2], [-2.08, -4.94, 22.45], [-8.15, -3.85, 23.15], [-2.04, -1.53, 23.43], [-2.03, -7.13, 23.54], [-8.06, -6.14, 24.31], [-8.61, -3.66, 25.38], [-1.96, -2.16, 26.56], [-10.14, -7.86, 26.3], [-8.03, -5.6, 26.73], [-1.98, -5.06, 27.66], [-6.51, -2.12, 40.75], [-6.25, -5.09, 39.87], [-7.77, -3.11, 38.09], [-7.52, -6.07, 37.16], [-6.5, -2.12, 35.33], [-6.24, -5.08, 34.43], [-7.75, -3.08, 32.58], [-7.47, -6.03, 31.74], [-6.48, -2.07, 29.71], [-6.3, -5.12, 28.83], [-3.96, -0.14, 40.75], [-3.71, -3.11, 39.87], [-5.23, -1.13, 38.09], [-4.97, -4.09, 37.16], [-3.96, -0.14, 35.33], [-3.7, -3.11, 34.43], [-5.26, -1.13, 32.6], [-4.95, -4.08, 31.52], [-3.95, -0.12, 30.05], [-3.72, -3.06, 28.63], [-3.46, -6.07, 40.75], [-1.16, -1.13, 39.87], [-4.72, -7.06, 38.09], [-2.43, -2.12, 37.16], [-3.45, -6.07, 35.33], [-1.16, -1.13, 34.43], [-4.68, -7.05, 32.59], [-2.49, -2.16, 31.73], [-3.44, -6.1, 29.69], [-1.31, -1.2, 29.05], [-9.05, -4.1, 40.75], [-8.79, -7.06, 39.87], [-2.18, -5.08, 38.09], [-8.02, -0.14, 37.16], [-9.04, -4.1, 35.33], [-8.78, -7.06, 34.43], [-2.18, -5.12, 32.6], [-8.04, -0.15, 31.64], [-9.06, -4.09, 30.04], [-8.65, -7.03, 29.1]], "largest_force_eV_per_A": 0.071}, "notes_on_the_results": {"warnings": ["The interface has rearranged, moving an atom of Zn in SrZn₂P₂ by 2.3 Å. The work includes that, and another search could end elsewhere."]}, "run_times": ["structure search with the learned potential PET-MAD and D3 (110 atoms): 211 s on 16 vCPUs (Intel Xeon).", "r²SCAN+rVV10 potentials and edges of a bulk crystal in our DFT code (5 atoms): 5 s on 16 vCPUs (AMD EPYC).", "HSE06 band edges of a bulk crystal in our DFT code (5 atoms): 10 s on 16 vCPUs (Intel Xeon).", "r²SCAN+rVV10 relaxation of a slab in our DFT code, 3 runs (40 to 110 atoms): 40 to 272 s each on 16 vCPUs (AMD EPYC).", "r²SCAN+rVV10 single point of a slab in our DFT code, 3 runs (40 to 110 atoms): 71 to 303 s each on 16 vCPUs (AMD EPYC, Intel Xeon)."]}